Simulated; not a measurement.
{"material": "amorphous Si₄₈Sr₄₀Ta₁₂ oxynitride with 14% N", "family": "silicate, aluminate and oxynitride glasses", "design": {"Al": 0, "Mg": 0, "Sr": 40, "La": 0, "Y": 0, "Sc": 0, "Ta": 12, "Ti": 0, "nitrogen": 14}, "nominal_atomic_percent": {"Si": 18.81, "Sr": 15.68, "Ta": 4.7, "O": 52.29, "N": 8.51}, "method": "One small cell of this glass, which a learned potential quenched from the melt. r²SCAN in the DFT code relaxed the atoms without spin, in a cell whose volume the potential had set, and HSE06 was run on the result. A gap lies between a cell's highest filled and lowest empty levels at Γ, so tail and defect states count. The formation energy is from the elements' crystals and O₂ and N₂ molecules, with no correction. The quench is many orders of magnitude faster than any real melt's, and the glass has no hydrogen or pores, so a deposited film may be denser or lighter. This composition may crystallise, unmix or lose nitrogen when it is really melted.", "check_against_measurements": "None of these values has been checked against measurements.", "atoms_in_the_cell": {"N": 6, "O": 41, "Si": 14, "Sr": 12, "Ta": 4}, "shows_crystalline_order": false, "formation_energy_ev_per_atom": -2.872, "r2scan_gap_ev": 4.02, "hse06_gap_ev": 4.946, "relaxation": {"converged": true, "steps": 9, "energy_change_ev": -0.206, "largest_force_left_ev_per_angstrom": 0.077}, "structure_from_the_learned_potential": {"cubic_cell_side_angstrom": 10.484, "positions_angstrom": {"N": [[7.045, 7.053, 8.168], [3.019, 3.71, 4.921], [8.117, 9.291, 6.084], [0.522, 6.652, 1.198], [4.406, 9.025, 4.007], [2.821, 1.667, 6.571]], "O": [[4.202, 1.272, 4.164], [6.207, 2.666, 2.059], [2.323, 9.468, 7.172], [2.017, 5.479, 3.162], [3.809, 0.273, 8.886], [0.14, 4.961, 9.507], [8.45, 4.502, 3.152], [8.959, 1.193, 8.991], [9.861, 7.257, 6.803], [3.929, 2.513, 0.519], [6.546, 0.326, 4.549], [10.116, 6.587, 3.733], [9.087, 10.147, 3.708], [4.142, 4.204, 2.491], [8.409, 2.478, 5.572], [0.408, 1.734, 5.171], [4.768, 10.339, 6.425], [3.635, 5.426, 6.96], [1.908, 2.717, 2.932], [5.353, 6.507, 3.176], [8.198, 3.809, 9.053], [2.051, 6.863, 9.403], [7.783, 0.286, 0.901], [10.41, 3.167, 7.392], [5.571, 3.214, 6.585], [2.051, 10.395, 3.907], [5.943, 7.441, 5.641], [5.607, 4.666, 0.376], [1.754, 7.994, 3.383], [10.281, 4.366, 5.145], [2.369, 4.651, 0.336], [5.248, 8.201, 9.85], [9.555, 2.958, 0.748], [7.562, 7.398, 0.379], [3.19, 9.319, 1.552], [3.444, 3.497, 8.684], [1.366, 2.336, 9.832], [8.055, 5.855, 5.301], [7.088, 8.49, 3.567], [9.946, 9.634, 10.347], [7.439, 9.557, 9.176]], "Si": [[7.775, 9.686, 4.502], [2.886, 9.192, 3.13], [3.353, 0.25, 7.348], [8.596, 10.44, 10.025], [5.053, 3.47, 1.319], [9.922, 2.882, 5.865], [9.222, 5.304, 4.298], [2.735, 4.063, 3.298], [1.0, 6.651, 2.777], [4.944, 10.479, 4.772], [5.653, 7.775, 4.079], [2.698, 3.19, 10.085], [1.228, 5.836, 10.38], [6.851, 8.012, 9.555]], "Sr": [[7.176, 1.094, 7.096], [6.121, 4.322, 4.264], [1.002, 5.566, 7.258], [8.252, 5.091, 0.787], [5.17, 0.092, 0.424], [9.082, 8.514, 1.837], [1.758, 9.338, 9.834], [8.496, 1.91, 2.676], [4.224, 6.63, 1.048], [4.306, 7.75, 7.474], [0.323, 9.39, 5.583], [6.138, 4.706, 8.507]], "Ta": [[3.745, 3.519, 6.723], [2.305, 1.75, 4.627], [9.861, 2.964, 9.403], [7.996, 7.417, 6.556]]}}, "structure_relaxed_by_dft": {"cubic_cell_side_angstrom": 10.484, "positions_angstrom": {"N": [[7.06, 7.08, 8.159], [3.13, 3.648, 4.878], [8.092, 9.311, 6.089], [0.59, 6.672, 1.204], [4.409, 8.995, 4.013], [2.833, 1.707, 6.582]], "O": [[4.183, 1.227, 4.119], [6.176, 2.578, 2.067], [2.329, 9.505, 7.216], [2.019, 5.454, 3.199], [3.875, 0.309, 8.883], [0.147, 4.969, 9.564], [8.419, 4.489, 3.133], [8.942, 1.212, 9.005], [9.825, 7.313, 6.751], [3.934, 2.508, 0.54], [6.532, 0.319, 4.524], [10.09, 6.551, 3.708], [9.075, 10.147, 3.702], [4.161, 4.22, 2.472], [8.401, 2.44, 5.602], [0.407, 1.733, 5.164], [4.764, 10.349, 6.412], [3.428, 5.434, 6.953], [1.913, 2.718, 2.922], [5.363, 6.493, 3.167], [8.279, 3.896, 9.07], [2.017, 6.888, 9.349], [7.833, 0.263, 0.923], [10.418, 3.144, 7.384], [5.558, 3.331, 6.594], [2.036, 10.362, 3.944], [5.918, 7.393, 5.648], [5.668, 4.629, 0.401], [1.756, 7.959, 3.437], [10.242, 4.342, 5.131], [2.45, 4.71, 0.292], [5.211, 8.165, 9.817], [9.551, 2.913, 0.739], [7.544, 7.44, 0.368], [3.166, 9.268, 1.578], [3.615, 3.495, 8.715], [1.394, 2.436, 9.786], [8.033, 5.84, 5.29], [7.088, 8.46, 3.593], [9.916, 9.581, 10.257], [7.361, 9.615, 9.183]], "Si": [[7.765, 9.686, 4.493], [2.869, 9.167, 3.16], [3.368, 0.282, 7.359], [8.583, 10.437, 10.009], [5.071, 3.441, 1.327], [9.916, 2.861, 5.872], [9.191, 5.279, 4.289], [2.761, 4.046, 3.294], [1.004, 6.628, 2.804], [4.935, 10.466, 4.759], [5.649, 7.741, 4.087], [2.76, 3.224, 10.064], [1.269, 5.857, 10.368], [6.824, 8.041, 9.541]], "Sr": [[7.146, 1.034, 7.115], [6.11, 4.3, 4.258], [0.868, 5.574, 7.274], [8.412, 5.162, 0.757], [5.168, 0.124, 0.488], [9.082, 8.554, 1.813], [1.764, 9.326, 9.84], [8.505, 1.908, 2.675], [4.267, 6.608, 1.039], [4.236, 7.71, 7.448], [0.25, 9.447, 5.652], [6.197, 4.719, 8.538]], "Ta": [[3.724, 3.565, 6.744], [2.313, 1.741, 4.631], [9.87, 2.965, 9.425], [7.954, 7.427, 6.523]]}}, "run_times": ["a learned potential's quench at 7 K/ps in LAMMPS, 4 melts to a run, 4 runs (399 to 403 atoms): 2,641 to 2,689 s each on 4 vCPUs (AMD EPYC).", "a learned potential's quench of 6 small cells in LAMMPS (81 atoms): 314 s on 4 vCPUs (AMD EPYC).", "r²SCAN relaxation, 6 runs (77 to 84 atoms): 45 to 109 s each on 16 vCPUs (Intel Xeon).", "r²SCAN single point, 6 runs (77 to 84 atoms): 6 to 13 s each on 16 vCPUs (Intel Xeon).", "HSE06 single point, 6 runs (77 to 84 atoms): 13 to 25 s each on 16 vCPUs (AMD EPYC, Intel Xeon)."]}